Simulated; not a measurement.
{"series": "Reactions with Zn(C2H5)2 in the gas: exchange of ligands, by its Zn–C2H5, at a precursor's Me-amd", "what_changes": "the precursor, which may be a fragment of one or the product of its earlier exchanges, and may never have been made", "about": "These values are gathered from the members' own records, and the series may have further members that aren't given here. A pair of members is compared in the methods that have both. The methods disagree on it if two put it in opposite orders, each by more than any stated margin, and it's otherwise too close to tell if one is within that margin. Signs are counted likewise. A percentage is null where the mean size is within the margin. Agreement between methods doesn't show that they're right.", "quantities": [{"quantity": "the reaction's enthalpy at 298 K, in kJ/mol", "methods_and_checks": ["Single points in def2-TZVPD in PySCF, on ωB97X-D3(BJ) structures (or in a few cases ωB97X-V's) that the learned potential OrbMol-v2 proposed, with harmonic thermal terms. Each is one reaction of free molecules in the gas, which was listed by rule, and the pair may react faster in another way. Against measurements on small molecules, ωB97M-V missed three of our five marks. Its reaction enthalpies are off by 7 kJ/mol on average (8%) in 27 cases with no transition metal, which passed, and by 20 (24%) in 14 with one, which missed. Its 16 rates of abstraction are off threefold on average, which passed. Its 12 other rates are off twentyfold, and their changes between like cases by 106%, which missed. The worst are its only two of transition metals: Ti(NMe2)4 with NH3 is ten million times too slow, for no known reason, and Fe(CO)4 with H2, which changes spin, 20,000 times too fast. Its 20 activation energies are off by 7 kJ/mol (42%), which missed. In that order CCSD(T), which lacks that Ti case, is off by 6%, 16%, elevenfold, eightfold and 21%. Four more cases have no calculated rate. Nearly all the rates are of silanes and germanes, and none is of Mo, W, Ru, Rh or Ir, nor of an exchange between centres, a silylation, an addition to an oxo or a transfer of O."], "members": [{"member": "Co(Me-amd)2 + Zn(C2H5)2 → Co(Me-amd)(C2H5) + Zn(Me-amd)(C2H5) (Me-amd is N,N'-dimethylacetamidinate, C4H9N2) (Co(Me-amd)2 as a quartet) (Co(Me-amd)(C2H5) as a quartet)", "note": "Its own record has doubts.", "ωB97M-V": 62.4, "PW6B95-D3(BJ)": 60.1, "PBE0-D3(BJ)": 58.6, "r²SCAN-D4": 55.6}, {"member": "Cu(Me-amd) + Zn(C2H5)2 → Cu(C2H5) + Zn(Me-amd)(C2H5) (Me-amd is N,N'-dimethylacetamidinate, C4H9N2)", "note": "Its own record has doubts.", "ωB97M-V": -28.5, "PW6B95-D3(BJ)": -35.3, "PBE0-D3(BJ)": -35.8, "r²SCAN-D4": -44.6}, {"member": "Ir(Me-amd)(CO)2 + Zn(C2H5)2 → Ir(C2H5)(CO)2 + Zn(Me-amd)(C2H5) (Me-amd is N,N'-dimethylacetamidinate, C4H9N2)", "note": "Its own record has doubts.", "ωB97M-V": 50.8, "PW6B95-D3(BJ)": 49.9, "PBE0-D3(BJ)": 53.8, "r²SCAN-D4": 52.6}, {"member": "Ni(Me-amd)2 + Zn(C2H5)2 → Ni(Me-amd)(C2H5) + Zn(Me-amd)(C2H5) (Me-amd is N,N'-dimethylacetamidinate, C4H9N2)", "note": "Its own record has doubts.", "ωB97M-V": 35.7, "PW6B95-D3(BJ)": 33.3, "PBE0-D3(BJ)": 34.4, "r²SCAN-D4": 22.8}, {"member": "Rh(Me-amd)(CO)2 + Zn(C2H5)2 → Rh(C2H5)(CO)2 + Zn(Me-amd)(C2H5) (Me-amd is N,N'-dimethylacetamidinate, C4H9N2)", "note": "Its own record has doubts.", "ωB97M-V": 18.1, "PW6B95-D3(BJ)": 15.1, "PBE0-D3(BJ)": 19.1, "r²SCAN-D4": 22.0}, {"member": "Ru(Me-amd)2(CO)2 + Zn(C2H5)2 → Ru(Me-amd)(C2H5)(CO)2 + Zn(Me-amd)(C2H5) (Me-amd is N,N'-dimethylacetamidinate, C4H9N2)", "note": "Its own record has doubts.", "ωB97M-V": 13.7, "PW6B95-D3(BJ)": 8.5, "PBE0-D3(BJ)": 10.6, "r²SCAN-D4": 4.6}, {"member": "Sc(Me-amd)Cp2 + Zn(C2H5)2 → Sc(C2H5)Cp2 + Zn(Me-amd)(C2H5) (Me-amd is N,N'-dimethylacetamidinate, C4H9N2) (Cp is cyclopentadienyl, C5H5)", "ωB97M-V": 104.9, "PW6B95-D3(BJ)": 100.5, "PBE0-D3(BJ)": 103.4, "r²SCAN-D4": 100.1}], "agreement": {"margin": 4.0, "all methods": {"on_each_member's_sign": {"agree": 7, "disagree": 0}, "on_each_pair's_order": {"agree": 19, "disagree": 0, "too_close_to_tell": 2}}, "PW6B95-D3(BJ) against ωB97M-V": {"on_each_member's_sign": {"agree": 7, "disagree": 0}, "on_each_pair's_order": {"agree": 21, "disagree": 0}, "mean_difference": -3.57, "mean_absolute_difference_as_percent_of_the_mean_size": 8.0, "mean_absolute_difference_in_changes_between_members_as_percent_of_their_mean_size": 4.8}, "PBE0-D3(BJ) against ωB97M-V": {"on_each_member's_sign": {"agree": 7, "disagree": 0}, "on_each_pair's_order": {"agree": 21, "disagree": 0}, "mean_difference": -1.86, "mean_absolute_difference_as_percent_of_the_mean_size": 6.7, "mean_absolute_difference_in_changes_between_members_as_percent_of_their_mean_size": 8.0}, "r²SCAN-D4 against ωB97M-V": {"on_each_member's_sign": {"agree": 7, "disagree": 0}, "on_each_pair's_order": {"agree": 19, "disagree": 0, "too_close_to_tell": 2}, "mean_difference": -6.29, "mean_absolute_difference_as_percent_of_the_mean_size": 17.6, "mean_absolute_difference_in_changes_between_members_as_percent_of_their_mean_size": 17.7}}}, {"quantity": "the enthalpy of the fastest path's highest saddle over the free reactants at 298 K, in kJ/mol", "methods_and_checks": ["Single points in def2-TZVPD in PySCF, on ωB97X-D3(BJ) structures (or in a few cases ωB97X-V's) that the learned potential OrbMol-v2 proposed, with harmonic thermal terms. Each is one reaction of free molecules in the gas, which was listed by rule, and the pair may react faster in another way. Against measurements on small molecules, ωB97M-V missed three of our five marks. Its reaction enthalpies are off by 7 kJ/mol on average (8%) in 27 cases with no transition metal, which passed, and by 20 (24%) in 14 with one, which missed. Its 16 rates of abstraction are off threefold on average, which passed. Its 12 other rates are off twentyfold, and their changes between like cases by 106%, which missed. The worst are its only two of transition metals: Ti(NMe2)4 with NH3 is ten million times too slow, for no known reason, and Fe(CO)4 with H2, which changes spin, 20,000 times too fast. Its 20 activation energies are off by 7 kJ/mol (42%), which missed. In that order CCSD(T), which lacks that Ti case, is off by 6%, 16%, elevenfold, eightfold and 21%. Four more cases have no calculated rate. Nearly all the rates are of silanes and germanes, and none is of Mo, W, Ru, Rh or Ir, nor of an exchange between centres, a silylation, an addition to an oxo or a transfer of O."], "members": [{"member": "Ni(Me-amd)2 + Zn(C2H5)2 → Ni(Me-amd)(C2H5) + Zn(Me-amd)(C2H5) (Me-amd is N,N'-dimethylacetamidinate, C4H9N2)", "note": "Its own record has doubts.", "ωB97M-V": -21.8, "PW6B95-D3(BJ)": -20.5, "PBE0-D3(BJ)": -24.1, "r²SCAN-D4": -22.4}, {"member": "Rh(Me-amd)(CO)2 + Zn(C2H5)2 → Rh(C2H5)(CO)2 + Zn(Me-amd)(C2H5) (Me-amd is N,N'-dimethylacetamidinate, C4H9N2)", "note": "Its own record has doubts.", "ωB97M-V": -5.0, "PW6B95-D3(BJ)": -2.1, "PBE0-D3(BJ)": -3.2, "r²SCAN-D4": -12.0}], "agreement": {"margin": 4.0, "all methods": {"on_each_member's_sign": {"agree": 1, "disagree": 0, "too_close_to_tell": 1}, "on_each_pair's_order": {"agree": 1, "disagree": 0}}, "PW6B95-D3(BJ) against ωB97M-V": {"on_each_member's_sign": {"agree": 1, "disagree": 0, "too_close_to_tell": 1}, "on_each_pair's_order": {"agree": 1, "disagree": 0}, "mean_difference": 2.1, "mean_absolute_difference_as_percent_of_the_mean_size": 15.7, "mean_absolute_difference_in_changes_between_members_as_percent_of_their_mean_size": 9.5}, "PBE0-D3(BJ) against ωB97M-V": {"on_each_member's_sign": {"agree": 1, "disagree": 0, "too_close_to_tell": 1}, "on_each_pair's_order": {"agree": 1, "disagree": 0}, "mean_difference": -0.25, "mean_absolute_difference_as_percent_of_the_mean_size": 15.3, "mean_absolute_difference_in_changes_between_members_as_percent_of_their_mean_size": 24.4}, "r²SCAN-D4 against ωB97M-V": {"on_each_member's_sign": {"agree": 2, "disagree": 0}, "on_each_pair's_order": {"agree": 1, "disagree": 0}, "mean_difference": -3.8, "mean_absolute_difference_as_percent_of_the_mean_size": 28.4, "mean_absolute_difference_in_changes_between_members_as_percent_of_their_mean_size": 38.1}}}]}